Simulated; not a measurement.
{"series": "Selective deposition: AlEt₃ [triethylaluminium] on a layer of each inhibitor on bare Ru(0001)", "what_changes": "the inhibitor", "about": "These values are gathered from the members' own records, and the series may have further members that aren't given here. A pair of members is compared in the methods that have both. The methods disagree on it if two put it in opposite orders, each by more than any stated margin, and it's otherwise too close to tell if one is within that margin. Signs are counted likewise. A percentage is null where the mean size is within the margin. Agreement between methods doesn't show that they're right.", "quantities": [{"quantity": "the whole precursor's adsorption energy on the full layer, in eV", "methods_and_checks": ["Plane-wave PAW DFT on slabs in the DFT code. Learned potentials proposed the structures, r²SCAN+rVV10 converged them, and any other method is a single point on those. Energies have no zero-point terms. Each member has the fastest of its searched reactions, by transition-state theory at 250 °C and 10 Pa, so the sort can change along the series. A product can fall back until its by-product leaves, or until a further step uses it up, which is assumed to take a second. An H atom that splits off an arriving molecule on a metal is assumed not to return. The layer is one packing in a small periodic cell, on an ideal slab, and a missing molecule repeats in every cell. A real layer has a range of gaps, and boundaries and dirt, and can spread aside to make room. A co-reactant can also change it, as by hydrolysing a silane's remaining ligands. So these numbers don't say whether a real film grows. No barrier in a layer has been checked against a measurement. Forty cases on layers were searched again, from another seed and with twice the effort. In r²SCAN+rVV10, 76 bound states moved by 0.06 eV on average (5% of the binding), and three were lower by 0.2 to 0.9 eV. 126 reactions' tops moved by 0.15 eV (13% of their mean distance from the gas's level): 12 were lower by 0.2 to 1.3 eV, and 14 higher by 0.2 to 1.0. So the fastest rate at 250 °C moved over a hundredfold on 17 of 75 faces. Both searches share their potentials and their rules for sites, and can miss the same path. These are calculated steps on ideal slabs, and no forecast of whether or where a film grows, even where the methods agree. A rule that we built on such steps called 22 of 50 published cases of selective deposition rightly (44%), where always saying “no selectivity” gets 25."], "members": [{"member": "BuSH [butanethiol]", "r²SCAN+rVV10": -0.55, "rev-vdW-DF2": -0.48, "optB88-vdW": -0.7}, {"member": "SiMe₃(NMe₂) [(dimethylamino)trimethylsilane]", "r²SCAN+rVV10": -0.87, "rev-vdW-DF2": -0.71, "optB88-vdW": -0.98}]}, {"quantity": "the energy of the fastest reaction's top on the full layer, from the reactants, in eV", "methods_and_checks": ["Plane-wave PAW DFT on slabs in the DFT code. Learned potentials proposed the structures, r²SCAN+rVV10 converged them, and any other method is a single point on those. Energies have no zero-point terms. Each member has the fastest of its searched reactions, by transition-state theory at 250 °C and 10 Pa, so the sort can change along the series. A product can fall back until its by-product leaves, or until a further step uses it up, which is assumed to take a second. An H atom that splits off an arriving molecule on a metal is assumed not to return. The layer is one packing in a small periodic cell, on an ideal slab, and a missing molecule repeats in every cell. A real layer has a range of gaps, and boundaries and dirt, and can spread aside to make room. A co-reactant can also change it, as by hydrolysing a silane's remaining ligands. So these numbers don't say whether a real film grows. No barrier in a layer has been checked against a measurement. Forty cases on layers were searched again, from another seed and with twice the effort. In r²SCAN+rVV10, 76 bound states moved by 0.06 eV on average (5% of the binding), and three were lower by 0.2 to 0.9 eV. 126 reactions' tops moved by 0.15 eV (13% of their mean distance from the gas's level): 12 were lower by 0.2 to 1.3 eV, and 14 higher by 0.2 to 1.0. So the fastest rate at 250 °C moved over a hundredfold on 17 of 75 faces. Both searches share their potentials and their rules for sites, and can miss the same path. These are calculated steps on ideal slabs, and no forecast of whether or where a film grows, even where the methods agree. A rule that we built on such steps called 22 of 50 published cases of selective deposition rightly (44%), where always saying “no selectivity” gets 25."], "members": [{"member": "BuSH [butanethiol]", "note": "[C₄H₉S]* + AlEt₃ → Et* + [C₄H₉S]AlEt₂, where the inhibitor's group is in square brackets. Its top is a constrained structure, and no saddle.", "r²SCAN+rVV10": 2.72, "rev-vdW-DF2": 3.12, "optB88-vdW": 2.91}, {"member": "SiMe₃(NMe₂) [(dimethylamino)trimethylsilane]", "note": "AlEt₃ → AlEt₂* + Et*. Its top is a constrained structure, and no saddle. Somewhere on its path inhibitors have moved across the face, with no barrier calculated for that.", "r²SCAN+rVV10": -0.1, "rev-vdW-DF2": 0.16, "optB88-vdW": -0.17}]}, {"quantity": "the whole precursor's adsorption energy on the layer with one molecule missing, in eV", "methods_and_checks": ["Plane-wave PAW DFT on slabs in the DFT code. Learned potentials proposed the structures, r²SCAN+rVV10 converged them, and any other method is a single point on those. Energies have no zero-point terms. Each member has the fastest of its searched reactions, by transition-state theory at 250 °C and 10 Pa, so the sort can change along the series. A product can fall back until its by-product leaves, or until a further step uses it up, which is assumed to take a second. An H atom that splits off an arriving molecule on a metal is assumed not to return. The layer is one packing in a small periodic cell, on an ideal slab, and a missing molecule repeats in every cell. A real layer has a range of gaps, and boundaries and dirt, and can spread aside to make room. A co-reactant can also change it, as by hydrolysing a silane's remaining ligands. So these numbers don't say whether a real film grows. No barrier in a layer has been checked against a measurement. Forty cases on layers were searched again, from another seed and with twice the effort. In r²SCAN+rVV10, 76 bound states moved by 0.06 eV on average (5% of the binding), and three were lower by 0.2 to 0.9 eV. 126 reactions' tops moved by 0.15 eV (13% of their mean distance from the gas's level): 12 were lower by 0.2 to 1.3 eV, and 14 higher by 0.2 to 1.0. So the fastest rate at 250 °C moved over a hundredfold on 17 of 75 faces. Both searches share their potentials and their rules for sites, and can miss the same path. These are calculated steps on ideal slabs, and no forecast of whether or where a film grows, even where the methods agree. A rule that we built on such steps called 22 of 50 published cases of selective deposition rightly (44%), where always saying “no selectivity” gets 25."], "members": [{"member": "BuSH [butanethiol]", "r²SCAN+rVV10": -0.57, "rev-vdW-DF2": -0.45, "optB88-vdW": -0.68}, {"member": "SiMe₃(NMe₂) [(dimethylamino)trimethylsilane]", "r²SCAN+rVV10": -2.51, "rev-vdW-DF2": -2.03, "optB88-vdW": -2.11}]}, {"quantity": "the energy of the fastest reaction's top on the layer with one molecule missing, from the reactants, in eV", "methods_and_checks": ["Plane-wave PAW DFT on slabs in the DFT code. Learned potentials proposed the structures, r²SCAN+rVV10 converged them, and any other method is a single point on those. Energies have no zero-point terms. Each member has the fastest of its searched reactions, by transition-state theory at 250 °C and 10 Pa, so the sort can change along the series. A product can fall back until its by-product leaves, or until a further step uses it up, which is assumed to take a second. An H atom that splits off an arriving molecule on a metal is assumed not to return. The layer is one packing in a small periodic cell, on an ideal slab, and a missing molecule repeats in every cell. A real layer has a range of gaps, and boundaries and dirt, and can spread aside to make room. A co-reactant can also change it, as by hydrolysing a silane's remaining ligands. So these numbers don't say whether a real film grows. No barrier in a layer has been checked against a measurement. Forty cases on layers were searched again, from another seed and with twice the effort. In r²SCAN+rVV10, 76 bound states moved by 0.06 eV on average (5% of the binding), and three were lower by 0.2 to 0.9 eV. 126 reactions' tops moved by 0.15 eV (13% of their mean distance from the gas's level): 12 were lower by 0.2 to 1.3 eV, and 14 higher by 0.2 to 1.0. So the fastest rate at 250 °C moved over a hundredfold on 17 of 75 faces. Both searches share their potentials and their rules for sites, and can miss the same path. These are calculated steps on ideal slabs, and no forecast of whether or where a film grows, even where the methods agree. A rule that we built on such steps called 22 of 50 published cases of selective deposition rightly (44%), where always saying “no selectivity” gets 25."], "members": [{"member": "BuSH [butanethiol]", "note": "[C₄H₉S]* + AlEt₃ → Et* + [C₄H₉S]AlEt₂, where the inhibitor's group is in square brackets. It rises to its products."}, {"member": "SiMe₃(NMe₂) [(dimethylamino)trimethylsilane]", "note": "AlEt₃ → AlEt₂* + Et*, where the product has changes beyond this equation (1 more C₂H₅ parted from the Al). Somewhere on its path other bonds changed too, or an inhibitor was pushed up.", "rev-vdW-DF2": -1.95, "optB88-vdW": -2.07}]}]}